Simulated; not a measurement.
{"series": "Ordered monolayers: R–NH₂ → RNH₂*; bare Cu(100); 4.51 molecules per nm²", "what_changes": "the tail", "about": "These values are gathered from the members' own records, and the series may have further members that aren't given here. A pair of members is compared in the methods that have both. The methods disagree on it if two put it in opposite orders, each by more than any stated margin, and it's otherwise too close to tell if one is within that margin. Signs are counted likewise. A percentage is null where the mean size is within the margin. Agreement between methods doesn't show that they're right.", "quantities": [{"quantity": "the energy of the equation, per molecule, in eV", "methods_and_checks": ["Plane-wave PAW DFT in VASP 6.6.1, at 0 K with no vibrations. rev-vdW-DF2 relaxed the structures, and r²SCAN+rVV10, optB88-vdW and BEEF-vdW are single points on those. These calculations missed our marks against measured monolayers, as their changes of work function are off by 69 to 87%, mostly too negative, and their energies are unchecked. A second, harder search of 55 random layers found a packing over 0.1 eV lower for 3 of them, by up to 0.3 eV (16%). It moved their changes of work function, which depend strongly on the packing, by about 0.14 eV (12%) on average, and by up to 1.6 eV."], "members": [{"member": "R = butyl", "note": "Not every molecule has a bond to the face, going by distances.", "rev-vdW-DF2": -0.93, "r²SCAN+rVV10": -1.02, "optB88-vdW": -1.09, "BEEF-vdW": -0.68}, {"member": "R = phenyl", "note": "Not every molecule has a bond to the face, going by distances.", "rev-vdW-DF2": -0.9, "r²SCAN+rVV10": -1.04, "optB88-vdW": -1.08, "BEEF-vdW": -0.54}, {"member": "R = octyl", "note": "Not every molecule has a bond to the face, going by distances.", "rev-vdW-DF2": -1.26, "r²SCAN+rVV10": -1.34, "optB88-vdW": -1.54, "BEEF-vdW": -0.99}, {"member": "R = octadecyl", "rev-vdW-DF2": -2.11, "r²SCAN+rVV10": -2.25, "optB88-vdW": -2.75, "BEEF-vdW": -1.49}], "agreement": {"margin": 0.1, "all methods": {"on_each_member's_sign": {"agree": 4, "disagree": 0}, "on_each_pair's_order": {"agree": 5, "disagree": 0, "too_close_to_tell": 1}}, "r²SCAN+rVV10 against rev-vdW-DF2": {"on_each_member's_sign": {"agree": 4, "disagree": 0}, "on_each_pair's_order": {"agree": 5, "disagree": 0, "too_close_to_tell": 1}, "mean_difference": -0.113, "mean_absolute_difference_as_percent_of_the_mean_size": 8.7, "mean_absolute_difference_in_changes_between_members_as_percent_of_their_mean_size": 5.8}, "optB88-vdW against rev-vdW-DF2": {"on_each_member's_sign": {"agree": 4, "disagree": 0}, "on_each_pair's_order": {"agree": 5, "disagree": 0, "too_close_to_tell": 1}, "mean_difference": -0.315, "mean_absolute_difference_as_percent_of_the_mean_size": 24.2, "mean_absolute_difference_in_changes_between_members_as_percent_of_their_mean_size": 38.9}, "BEEF-vdW against rev-vdW-DF2": {"on_each_member's_sign": {"agree": 4, "disagree": 0}, "on_each_pair's_order": {"agree": 5, "disagree": 0, "too_close_to_tell": 1}, "mean_difference": 0.375, "mean_absolute_difference_as_percent_of_the_mean_size": 28.8, "mean_absolute_difference_in_changes_between_members_as_percent_of_their_mean_size": 30.3}}}, {"quantity": "the change of work function, in eV", "methods_and_checks": ["Plane-wave PAW DFT in VASP 6.6.1, at 0 K with no vibrations. rev-vdW-DF2 relaxed the structures, and r²SCAN+rVV10, optB88-vdW and BEEF-vdW are single points on those. These calculations missed our marks against measured monolayers, as their changes of work function are off by 69 to 87%, mostly too negative, and their energies are unchecked. A second, harder search of 55 random layers found a packing over 0.1 eV lower for 3 of them, by up to 0.3 eV (16%). It moved their changes of work function, which depend strongly on the packing, by about 0.14 eV (12%) on average, and by up to 1.6 eV."], "members": [{"member": "R = butyl", "note": "Not every molecule has a bond to the face, going by distances.", "rev-vdW-DF2": -1.8, "r²SCAN+rVV10": -1.84, "optB88-vdW": -1.76, "BEEF-vdW": -1.72}, {"member": "R = phenyl", "note": "Not every molecule has a bond to the face, going by distances.", "rev-vdW-DF2": -1.31, "r²SCAN+rVV10": -1.35, "optB88-vdW": -1.27, "BEEF-vdW": -1.22}, {"member": "R = octyl", "note": "Not every molecule has a bond to the face, going by distances.", "rev-vdW-DF2": -1.67, "r²SCAN+rVV10": -1.71, "optB88-vdW": -1.63, "BEEF-vdW": -1.59}, {"member": "R = octadecyl", "rev-vdW-DF2": -2.66, "r²SCAN+rVV10": -2.73, "optB88-vdW": -2.67, "BEEF-vdW": -2.61}], "agreement": {"margin": 0.3, "all methods": {"on_each_member's_sign": {"agree": 4, "disagree": 0}, "on_each_pair's_order": {"agree": 5, "disagree": 0, "too_close_to_tell": 1}}, "r²SCAN+rVV10 against rev-vdW-DF2": {"on_each_member's_sign": {"agree": 4, "disagree": 0}, "on_each_pair's_order": {"agree": 5, "disagree": 0, "too_close_to_tell": 1}, "mean_difference": -0.0475, "mean_absolute_difference_as_percent_of_the_mean_size": 2.6, "mean_absolute_difference_in_changes_between_members_as_percent_of_their_mean_size": 2.2}, "optB88-vdW against rev-vdW-DF2": {"on_each_member's_sign": {"agree": 4, "disagree": 0}, "on_each_pair's_order": {"agree": 5, "disagree": 0, "too_close_to_tell": 1}, "mean_difference": 0.0275, "mean_absolute_difference_as_percent_of_the_mean_size": 1.7, "mean_absolute_difference_in_changes_between_members_as_percent_of_their_mean_size": 3.6}, "BEEF-vdW against rev-vdW-DF2": {"on_each_member's_sign": {"agree": 4, "disagree": 0}, "on_each_pair's_order": {"agree": 5, "disagree": 0, "too_close_to_tell": 1}, "mean_difference": 0.075, "mean_absolute_difference_as_percent_of_the_mean_size": 4.0, "mean_absolute_difference_in_changes_between_members_as_percent_of_their_mean_size": 2.9}}}]}